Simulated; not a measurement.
{"property": "cleavage with guests", "host": "Ir", "host_structure": "fcc", "plane": "(1 1 1)", "guest": "N between sites", "coverage": "3.91 per nm², which is 1 in 4 of the plane's own cells", "series": ["The cleavage of fcc Ir on (1 1 1), with guests between sites, 1 in 4 cells", "The cleavage of fcc Ir on (1 1 1), with N between sites"], "definition": "The guests lie in an ordered sheet at the cut. The work of separation is the energy to part the crystal at a cut, per unit area, and so is the sum of the two new faces' energies. The rigid one moves the two sides apart with no atom relaxed, and the traction is its slope with the opening. The relaxed work's change for each guest is the guest's energy on the new face less that in the crystal, which is the segregation energy in Rice and Wang's theory of embrittlement. A negative one weakens the crystal. The number of guests is fixed, as in a fast fracture, and every cell is neutral. The relaxed work takes them from their lowest form in the crystal to their lowest on a face, and the rigid one parts the crystal as it has relaxed around them. The rigid values are those of one cut. The cut one layer further along, or one that leaves the guests on the other half, can be weaker. Other defects of the same atoms in the crystal, such as a guest on a host atom's site, with that atom pushed out, weren't searched, and may be lower. The z axis is the plane's normal, so a slab's upper face is (1 1 1).", "method": "r²SCAN in VASP 6.6.1 (a patched build), on 28 sites that are 15.5 Å thick, in a cell of 5.44 × 5.44 Å at 60°, with about 12.5 Å of vacuum once they're apart. The learned potential PET-MAD ranked the plane's cuts, of which r²SCAN's lowest was taken, and searched the clean faces for a reconstruction in this cell. It then relaxed the guest from a grid over the faces and from just under them, and from the crystal's empty spheres near the cut, in 142 relaxations. r²SCAN relaxed the lowest forms, and every value and structure here is DFT's. In the crystal the plane's lattice and the cell's lean were held, and its height relaxed on the coarser mesh, so the traction at no opening isn't quite zero. Moments were tried with the guest in the crystal and on a face. In the guest's relaxations, the host's own atoms were given moments only on a face whose clean form has some. Proposed forms in which a layer peels off, or a whole dense plane of a clean face slides onto other sites, were left out, since in a metastable crystal they begin another phase. The slab's middle, with 4 of its atoms, was held as in the crystal. The rest was relaxed on 25 k-points, and the energy is on 75 k-points, with Methfessel–Paxton smearing of 0.16 eV and, where its faces differ, a dipole correction. A relaxation had that only if the slab has a gap and its two vacuum levels differ by over 1 eV. The closed cell has the same points in the plane, and its cut was opened by lengthening its third vector, with fewer points along that as it opens, which can move the curve's tail by up to 3% of the work. All values are from plane waves to 600 eV and the PAW datasets Ir_sv_GW and N_GW_new. Stresses were corrected for the basis's Pulay stress. Moments, parallel on each face, were tried on any d elements among the atoms that lose bonds. A magnetic state is given if it's over 4 meV lower, so where moments are just setting in, a traction can be too high by a few per cent of the peak. PBEsol, RPBE and r²SCAN+rVV10 repeated the key energies, and the traction at r²SCAN's peak, as single points on its structures, strained to their own lattices, but for r²SCAN+rVV10, which is on r²SCAN's. The other functionals had the starting moments of r²SCAN's magnetic states, and tried no others. Bader's charges are from critic2. Neighbours are listed out to 3.32 Å, or to 1.22 times the nearest one's distance if that is more, and gaps are those on the k-mesh. There is no spin–orbit coupling, zero-point motion or temperature.", "known_errors": "Values of this sort haven't been checked against measurements. In a few tests, a finer k-mesh, a thicker slab or single points in a second code, our DFT code, moved a guest's change in the relaxed work by about 0.01 eV, or under 1% of its cell's work. A harder search of 9 random cases moved none by over 0.01 eV. Those forms are included, but a face, or a guest on a site, may have a lower one too. The changes in the rigid work and the traction depend far more on the guest's form, and on how it lies to the cut: with N in AlN, two equally low forms give the first as 0.0 and −1.0 eV. ", "change_in_the_relaxed_work_eV_per_guest": {"r2SCAN": -2.98, "PBEsol": -3.09, "RPBE": -2.95, "r2SCAN+rVV10": -3.02}, "agreement_on_that_change": "The methods agree on the sign. They span 0.14 eV, or 5% of their mean size.", "change_in_the_relaxed_work_percent": {"r2SCAN": -37.1, "PBEsol": -36.6, "RPBE": -43.5, "r2SCAN+rVV10": -32.1}, "change_in_the_rigid_work_eV_per_guest": {"r2SCAN": -1.99, "PBEsol": -2.02, "RPBE": -1.98, "r2SCAN+rVV10": -2.01}, "change_in_the_peak_traction_percent": {"r2SCAN": -12.0, "PBEsol": -10.9, "RPBE": -13.2, "r2SCAN+rVV10": -11.2}, "agreement_on_the_traction's_change": "The methods agree on the sign. They span 2.3 percentage points, or 19% of their mean size.", "relaxed_work_of_separation_J_per_m2": {"with_guests": {"r2SCAN": 3.17, "PBEsol": 3.38, "RPBE": 2.35, "r2SCAN+rVV10": 4.01}, "clean": {"r2SCAN": 5.04, "PBEsol": 5.33, "RPBE": 4.15, "r2SCAN+rVV10": 5.9}}, "peak_traction_GPa": {"with_guests": {"r2SCAN": 37.3, "PBEsol": 39.9, "RPBE": 32.4, "r2SCAN+rVV10": 40.0}, "clean": {"r2SCAN": 42.5, "PBEsol": 44.7, "RPBE": 37.3, "r2SCAN+rVV10": 45.1}}, "cut": {"bonds_broken_in_the_cell": "12 Ir–Ir of 2.72 Å", "outermost_atoms": "4 Ir on both faces", "gap_between_its_atomic_planes_ang": 2.22}, "perfect_crystal_r2SCAN": {"space_group": "Fm-3m (225)", "conventional_cell_to_which_the_indices_refer": {"a_ang": 3.843}, "atoms": [{"element": "Ir", "neighbours_ang": "12 Ir at 2.718", "bader_charge_e": 0.0}]}, "guest_in_the_crystal_r2SCAN": {"distance_from_the_cut's_middle_ang": 0.33, "neighbours_ang": "1 Ir at 1.877, 3 Ir at 1.904, 6 Ir at 3.130, 3 Ir at 3.222", "bader_charge_e": -0.91, "expansion_along_the_normal_ang": 0.32, "starts_on_the_coarser_mesh": [{"start": "one of the search's", "ended": "as the one given"}, {"start": "a shake of the best", "energy_eV": 0.0}], "structure": {"cell_ang": [[5.435, 0.0, 0.0], [2.718, 4.707, 0.0], [-2.718, -1.569, 15.857]], "atoms_ang": ["Ir 1.368 0.804 1.159", "Ir 2.730 1.554 3.506", "Ir 4.094 2.369 5.688", "Ir 5.448 3.149 7.932", "Ir 6.811 3.938 10.144", "Ir 8.165 4.720 12.382", "Ir 9.626 5.451 14.579", "Ir 2.730 3.156 1.483", "Ir 4.117 3.957 3.506", "Ir 5.448 4.725 5.742", "Ir 6.813 5.514 7.932", "Ir 8.165 6.295 10.167", "Ir 9.529 7.082 12.382", "Ir 10.883 7.864 14.731", "Ir 4.091 0.804 1.159", "Ir 5.448 1.587 3.404", "Ir 6.801 2.369 5.688", "Ir 8.165 3.156 7.914", "Ir 9.520 3.938 10.144", "Ir 10.883 4.725 12.320", "Ir 12.140 5.451 14.579", "Ir 5.448 3.153 1.159", "Ir 6.778 3.957 3.506", "Ir 8.165 4.731 5.688", "Ir 9.518 5.514 7.932", "Ir 10.883 6.300 10.144", "Ir 12.237 7.082 12.382", "Ir 13.601 7.981 14.579", "N 5.448 1.587 15.463"]}}, "guest_on_a_face_r2SCAN": {"face": "upper", "height_over_the_host's_outermost_atom_ang": 1.12, "neighbours_ang": "3 Ir at 1.957", "bader_charge_e": -0.75, "work_function_eV": {"upper_face": 5.81, "lower_face": 5.52}, "starts_on_the_coarser_mesh": [{"start": "one of the search's", "ended": "as the one given"}, {"start": "one of the search's", "energy_eV": 0.12, "face": "upper", "height_over_the_host's_outermost_atom_ang": 1.09, "neighbours_ang": "3 Ir at 1.956"}, {"start": "a shake of the best", "energy_eV": 0.0}], "structure": {"cell_ang": [[5.435, 0.0, 0.0], [2.718, 4.707, 0.0], [0.0, 0.0, 25.8]], "atoms_ang": ["Ir 1.361 0.785 6.305", "Ir 2.718 1.569 8.470", "Ir 4.077 2.353 10.678", "Ir 5.436 3.138 12.907", "Ir 6.794 3.922 15.136", "Ir 8.154 4.707 17.289", "Ir 9.546 5.511 19.602", "Ir 2.718 3.136 6.305", "Ir 4.077 3.922 8.469", "Ir 5.436 4.707 10.678", "Ir 6.795 5.492 12.907", "Ir 8.154 6.277 15.136", "Ir 9.512 7.061 17.353", "Ir 10.871 7.807 19.602", "Ir 4.075 0.785 6.305", "Ir 5.436 1.569 8.469", "Ir 6.795 2.353 10.678", "Ir 8.154 3.138 12.907", "Ir 9.513 3.922 15.136", "Ir 10.871 4.707 17.353", "Ir 12.197 5.511 19.602", "Ir 5.436 3.138 6.307", "Ir 6.795 3.922 8.469", "Ir 8.154 4.707 10.671", "Ir 9.512 5.492 12.907", "Ir 10.871 6.276 15.156", "Ir 12.230 7.061 17.353", "Ir 13.589 7.845 19.498", "N 0.000 0.000 20.718"]}}, "clean_slab_r2SCAN": {"work_function_eV": 5.52, "largest_move_from_the_crystal's_sites_ang": 0.06}, "rigid_opening_with_guests_r2SCAN": {"columns": ["opening_ang", "energy_J_per_m2", "traction_GPa"], "rows": ["0 | 0.0 | -0.35", "0.25 | 0.541 | 34.6", "0.37 | 0.979 | 37.3", "0.45 | 1.276 | 36.6", "0.65 | 1.952 | 30.4", "0.9 | 2.593 | 21.1", "1.4 | 3.304 | 8.96", "2.2 | 3.706 | 2.56", "apart | 3.874 | –"]}, "rigid_opening_clean_r2SCAN": {"columns": ["opening_ang", "energy_J_per_m2", "traction_GPa"], "rows": ["0 | 0.0 | 0.13", "0.25 | 0.559 | 36.9", "0.45 | 1.374 | 42.5", "0.65 | 2.193 | 38.8", "0.9 | 3.059 | 30.3", "1.4 | 4.162 | 15.0", "2.2 | 4.844 | 4.21", "apart | 5.117 | –"]}, "run_times": ["r²SCAN relaxation of the crystal, in VASP (1 atoms): 229 s on 16 vCPUs (AMD EPYC).", "a search of cuts and their faces on the learned potential PET-MAD (7 atoms): 72 s on 16 vCPUs (Intel Xeon).", "r²SCAN relaxation of a slab, in VASP (7 atoms): 129 s on 16 vCPUs (AMD EPYC).", "r²SCAN trial of moments, in VASP (7 atoms): 237 s on 16 vCPUs (Intel Xeon).", "r²SCAN relaxation of a slab, from a shake, in VASP (7 atoms): 463 s on 16 vCPUs (Intel Xeon).", "a search of faces in a wider cell on the learned potential PET-MAD (28 atoms): 228 s on 16 vCPUs (AMD EPYC).", "r²SCAN relaxation of a slab, in VASP, 3 runs (28 to 29 atoms): 318 to 1,169 s each on 32 vCPUs (AMD EPYC).", "r²SCAN trial of moments, in VASP, 4 runs (28 to 29 atoms): 802 to 985 s each on 32 vCPUs (AMD EPYC).", "r²SCAN relaxation of a slab, from a shake, in VASP, 2 runs (28 to 29 atoms): 2,228 to 3,011 s each on 32 vCPUs (AMD EPYC).", "a search of a guest's sites on the learned potential PET-MAD (28 atoms): 66 s on 16 vCPUs (AMD EPYC).", "r²SCAN single point of the closed cell, in VASP, 3 runs (28 to 29 atoms): 291 to 725 s each on 32 vCPUs (AMD EPYC).", "r²SCAN single point of a slab, in VASP, 5 runs (28 to 29 atoms): 823 to 4,799 s each on 32 vCPUs (AMD EPYC, Intel Xeon).", "r²SCAN single point of a partly opened cut, in VASP, 13 runs (28 to 29 atoms): 610 to 1,535 s each on 32 vCPUs (AMD EPYC, Intel Xeon).", "PBEsol relaxation of the crystal, in VASP (1 atoms): 30 s on 16 vCPUs (AMD EPYC).", "PBEsol single point of the closed cell, in VASP, 2 runs (28 to 29 atoms): 295 to 384 s each on 32 vCPUs (AMD EPYC).", "PBEsol single point of a slab, in VASP, 4 runs (28 to 29 atoms): 320 to 582 s each on 32 vCPUs (AMD EPYC, Intel Xeon).", "PBEsol single point of a partly opened cut, in VASP, 2 runs (28 to 29 atoms): 283 to 362 s each on 32 vCPUs (Intel Xeon).", "RPBE relaxation of the crystal, in VASP (1 atoms): 33 s on 16 vCPUs (AMD EPYC).", "RPBE single point of the closed cell, in VASP, 2 runs (28 to 29 atoms): 279 to 332 s each on 32 vCPUs (AMD EPYC).", "RPBE single point of a slab, in VASP, 4 runs (28 to 29 atoms): 313 to 701 s each on 32 vCPUs (AMD EPYC, Intel Xeon).", "RPBE single point of a partly opened cut, in VASP, 2 runs (28 to 29 atoms): 412 to 653 s each on 32 vCPUs (AMD EPYC).", "r²SCAN+rVV10 single point of the closed cell, in VASP, 2 runs (28 to 29 atoms): 389 to 761 s each on 32 vCPUs (AMD EPYC, Intel Xeon).", "r²SCAN+rVV10 single point of a slab, in VASP, 4 runs (28 to 29 atoms): 778 to 1,160 s each on 32 vCPUs (AMD EPYC, Intel Xeon).", "r²SCAN+rVV10 single point of a partly opened cut, in VASP, 2 runs (28 to 29 atoms): 936 to 1,231 s each on 32 vCPUs (Intel Xeon).", "a search of a guest's sites under the faces on the learned potential PET-MAD (28 atoms): 34 s on 16 vCPUs (Intel Xeon).", "a search of a guest's sites in the crystal on the learned potential PET-MAD (28 atoms): 145 s on 16 vCPUs (AMD EPYC).", "r²SCAN relaxation of the crystal with its guest, in VASP (29 atoms): 1,024 s on 32 vCPUs (AMD EPYC).", "r²SCAN relaxation of the crystal with its guest, from a shake, in VASP (29 atoms): 1,736 s on 32 vCPUs (Intel Xeon)."]}